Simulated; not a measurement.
{"formula": "YMn5Al7", "space_group": "Cm", "property": "orbital make-up of the electronic states", "method": {"name": "r²SCAN, with Löwdin's projections of the states", "program": "our DFT code", "known_error": "In our tests on 61 crystals, our DFT code and VASP agreed within 0.05 eV on a centre and 1 point on a share nine times in ten, but another choice of orbitals often changes a share by 10 to 60% of itself, and typically moves a centre by 0.1 eV, or by 0.3 for an early metal's d and 0.7 for a metal's p."}, "notes": ["Our DFT code projects the states on free atoms' orbitals, made orthogonal by Löwdin's method, and our own script averages over energy, so counts and shares are approximate.", "A shell's centre is the mean energy of the middle 80% of its filled states, over all its element's atoms, and its marks are the means around their 10% and 90% points. Its count includes its share of the bonds, so a formally empty shell has one too.", "Energies are from the Fermi level, and states are counted down to −12 eV, or −17 for Y 4d and Al 3p. A shell may have gaps between its marks, so its centre is a mean and needn't be a level. Weight in a distant band can pull a mark far out, and the centre too.", "Densities of states are of both spins, and are converged to about 5%, except beside narrow peaks and in dips. Those at the Fermi level are averaged over about 0.1 eV, so beside a steep edge they take in its tail.", "The rest of the states lies in shells that aren't named, such as most elements' outer s, or in no orbital, as between the atoms. Most metals' empty p shells aren't projected on, so their neighbours' counts and shares take in part of that weight.", "The d shell of Y is wide enough to take in part of the neighbours' states, so its weight in the filled states and at the Fermi level can be too high.", "The remaining notes are on the crystal's structure and ground state.", "A non-collinear magnetic order, of which none was calculated, may be lower.", "r²SCAN can give a metal moments that are too large, or that the real one lacks, and can choose the wrong order.", "r²SCAN's large moments on Mn made several metals' volumes over 5% too large in our tests."], "structure": {"cell": {"a": 10.245, "b": 8.85, "c": 5.179, "beta": 120.2}, "sites": [["Y", "2a", 0, 0, 0], ["Mn", "2a", 0.2275, 0, 0.7201], ["Mn", "4b", 0.246, 0.2467, 0.5033], ["Mn", "4b", 0.2505, 0.2553, 0.0024], ["Al", "2a", 0.3363, 0, 0.3089], ["Al", "2a", 0.6498, 0, 0.6535], ["Al", "2a", 0.7701, 0, 0.2767], ["Al", "4b", 0.4963, 0.1542, 0.003], ["Al", "4b", 0.498, 0.2814, 0.5115]], "relaxed_in": "r²SCAN", "starting_structure": "a guess, made by putting other elements into a structure that a learned potential had relaxed, and scaling its cell"}, "values": {"filled_shells": {"Y 4d": {"electrons_per_atom": 2.3, "centre_eV": -2.34, "lower_mark_eV": -5.7, "upper_mark_eV": -0.4}, "Mn 3d": {"electrons_per_atom": 5.8, "centre_eV": -2.5, "lower_mark_eV": -4.1, "upper_mark_eV": -0.6}, "Al 3p": {"electrons_per_atom": 2.4, "centre_eV": -3.48, "lower_mark_eV": -7.4, "upper_mark_eV": -0.8}}, "states_at_the_fermi_level_per_eV_per_atom": 0.55, "mean_states_per_eV_per_atom_in_ranges_from_the_fermi_level": {"−1.5 to 0 eV": 0.62, "−0.3 to 0 eV": 0.61, "0 to 0.3 eV": 0.57, "0 to 1.5 eV": 0.57}, "shares_at_the_fermi_level_percent": {"Mn 3d": 57, "Al 3p": 24, "Y 4d": 8, "the rest": 12}, "states_at_the_fermi_level_per_eV_per_atom_of_its_element": {"Y 4d": 0.56, "Mn 3d": 0.82, "Al 3p": 0.24}}, "ground_state": {"method": "r²SCAN", "program": "our DFT code", "energy_above_hull_meV_per_atom": 60, "magnetic_order": "antiferromagnetic"}, "notes_on_the_results": {"notes": ["Within 1.5 eV of the Fermi level the density of states, per eV and atom and averaged over about 0.1 eV, is highest (0.75) at the lower end of that range. Within 1.5 eV of the Fermi level it is lowest (0.47) at +0.35 eV.", "The remaining notes are on the crystal's structure and ground state.", "The crystal's relaxation began in space group Imm2 with 13 atoms in the primitive cell, and didn't keep that symmetry."]}, "run_times": {"this_property": ["Our DFT code, r²SCAN single point with density of states (26 atoms, 6×6×6 k-mesh, 11×11×11 k-mesh for the density of states, spin-polarised): 9.8 min on 16 vCPUs (AMD EPYC)."]}}